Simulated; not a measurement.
{"series": "Thermal ALD from IrCp(CO)2 and N2H4", "what_changes": "the film or its face", "about": "These values are gathered from the members' own records, and the series may have further members that aren't given here. A pair of members is compared in the methods that have both. The methods disagree on it if two put it in opposite orders, each by more than any stated margin, and it's otherwise too close to tell if one is within that margin. Signs are counted likewise. A percentage is null where the mean size is within the margin. Agreement between methods doesn't show that they're right.", "quantities": [{"quantity": "the lowest temperature at which the film grows, limited or not, in K", "methods_and_checks": ["Our own mean-field simulations of thermal ALD on one face of the film, every 25 °C from 50 to 650 °C, with rate constants from plane-wave DFT: rev-vdW-DF2's structures and vibrations, and each functional's single points. Doses are 10 Pa of the precursor for 2 s and 100 Pa of each co-reactant for 10 s. optB88-vdW is close kin to rev-vdW-DF2, and RPBE has no dispersion, which can give a molecule a false barrier to landing. The model has only the film's own surface and buries free carbon only where a quantity says so, so it can miss the decomposition that ends a real window. It assumes that by-products never return, so that an uphill cycle can run, that a dose of Si or B limits itself, and that just one layer of a compound film can react in a cycle, and mixes freely. It also assumes that H and a co-reactant's own species don't crowd the precursor's, though in DFT's layers they do. Many windows rest on that, so a note gives rev-vdW-DF2's value with shared crowding where it differs. Each cycle has its own list of steps, whose choice can change a carbon-bearing precursor's growth hundreds of times, and decide whether there is any. A full layer can jam, since a step's products need their whole size in it, which can give a false lack of growth. Growth can be very sensitive to those sizes: making one residue 7% smaller cut one cycle's a hundredfold, and giving fragments that differ only in H their own sizes, in place of one, moved some onsets by over 200 K, in several functionals alike. Growth counts as the film's where it's near its composition, the precursor doesn't go on depositing with its residues, and no one foreign solid stays favoured, with over one atom a nm² of its foreign elements on the face, through all the doses (in unlimited growth, the precursor's) of the last cycle, or of most of the last ones where they swing. One usually is after some dose, so a real film may be impure. Growth doesn't count as self-limited where a longer dose of the precursor, or of a co-reactant with Al or Zn, was found to raise the deposit steeply, to several layers. All four functionals put every checked deposition from a halide, a carbonyl or RuO4 too far uphill, by about half of its enthalpy's mean size, so a lack of growth, or etching, may be false even where they agree. This model missed our pass mark against published processes (70% of each outcome right, and temperatures within 50 K, better than guessing their median and 75% in order). So did an earlier version, whose cases guided its changes. It ran at its own doses, on flat faces, and is fitted to no case, but wasn't built blind to any. Growth counted, self-limited or not, at any temperature that the paper tried, unless one foreign solid stayed favoured. The figures are rev-vdW-DF2's. Its new cases are too few for a pass. Of 6 processes that grew the metal, it grew it in 3, but all of those are just old cases with one more dose. In 6 that grew an oxide or a nitride, it grew no metal, but nothing else either. For 7 precursors, its temperatures of decomposition were a mean 219 K from the published ones (42% of the absolute temperature; +162 K with its sign), or 120 K (23%; +40 K) if their carbon can become graphite, against 85 K for guessing their median. Many of the published ones are only upper bounds, and one is disputed. On the old cases, which are no test of the changes, it grew the metal in 19 of the 24 that did (RPBE in 4, and rev-vdW-DF2 in 2 if every adsorbate crowds every other), and wrongly in 3 of the 11 that didn't. It was off by 78 K (16%; +58 K) in 18 lowest reported temperatures of growth, against 47 K for guessing, and by 267 K (50%; +255 K) in 8 of decomposition, or 126 K (24%; +37 K) with graphite, against 86 K. Temperatures outside 50 to 650 °C count as those ends, and without graphite 9 of the 15 precursors didn't decompose below 650 °C. Most of the processes that grew the metal burn the ligands of Ru, Rh or Ir, and none confirms the model's growth from a chloride, or of a silicide or an aluminide. The model also missed our pass mark on published processes for Co, Cu, Ni, Pt, W and four nitrides, with no silicide or aluminide among them. They were listed beforehand, but the model was then changed after runs on closely related cycles, and a few weren't calculated. In rev-vdW-DF2 it grew the metal in 13 of 15 that did (7 if every adsorbate crowds every other, and 4 in RPBE), though two of those were only a Cu precursor's own decomposition. The count stayed at 13 until more of nitrogen's steps were added, which made it 14, but that came after these results had been seen, so the gain is no test. It grew the metal in just 2 of 12 more that had been set aside as poorer tests. It grew a conducting nitride in 2 of 10 that did, and only from 450 °C. Of 28 that gave an oxide, another nitride or nothing, it wrongly grew the conductor in 11 (4 with that crowding), and nothing in 14. With O₂ or O₃ as the only co-reactant, all 12 processes of Co, Cu, Ni and W really gave oxides, but it gave the metal in 7. It was off by a mean 122 K (23% of the absolute temperature; +89 K with its sign) in 11 lowest reported temperatures of growth, most of all on the nitrides, against 79 K for guessing their median. In 11 temperatures of decomposition, many only bounds and none on Cu or Ni, it was off by 264 K (51%; +264 K), or 135 K (26%; +84 K) with graphite, against 66 K. Those figures count as 650 °C the 2 that didn't grow below that, and the 7 that didn't decompose (1 with graphite)."], "members": [{"member": "Ir(100)", "note": "With shared crowding, 773 K. The cycles already deposit from 573 K in rev-vdW-DF2 (solid C), 598 K in r²SCAN+rVV10 (solid C), 448 K in optB88-vdW (solid C) and 598 K in RPBE (solid C), and only the favouring of that solid keeps this from counting. How much of it would form wasn't calculated. At 375 °C rev-vdW-DF2 favours solid C after IrCp(CO)2, by 1.33 eV an atom. The model keeps such atoms on top, for another dose to remove, so a real film may be less pure, or that solid. As the precursor lands, a ligand already lets go of much of its hold on the metal, so its binding includes that, and its first barriers aren't those of the whole molecule. Whether a search finds such a form is partly chance, and can make similar precursors' binding differ by over 2 eV. The precursor's carbon has no sink in the model's main runs, so any that stays shuts the face, and limits the growth by assumption. A lack of deposition by the precursor alone, or a window's upper end, is therefore no sign that it's stable. In the other limit, if its carbon can also become graphite with no barrier, which may be too easy, the precursor alone first goes on depositing at 250 °C in rev-vdW-DF2. Only bare C atoms and chains become graphite, so any other fragments can jam the face, and delay that by over 100 K. ", "rev-vdW-DF2": 598.0, "r²SCAN+rVV10": 623.0, "optB88-vdW": 623.0, "RPBE": 623.0}, {"member": "Ir(111)", "note": "With shared crowding, 798 K. The cycles already deposit from 648 K in RPBE (solid C), and only the favouring of that solid keeps this from counting. How much of it would form wasn't calculated. At 425 °C rev-vdW-DF2 favours solid C after IrCp(CO)2, by 1.33 eV an atom. The model keeps such atoms on top, for another dose to remove, so a real film may be less pure, or that solid. As the precursor lands, a ligand already lets go of much of its hold on the metal, so its binding includes that, and its first barriers aren't those of the whole molecule. Whether a search finds such a form is partly chance, and can make similar precursors' binding differ by over 2 eV. The precursor's carbon has no sink in the model's main runs, so any that stays shuts the face, and limits the growth by assumption. A lack of deposition by the precursor alone, or a window's upper end, is therefore no sign that it's stable. In the other limit, if its carbon can also become graphite with no barrier, which may be too easy, the precursor alone first goes on depositing at 450 °C in rev-vdW-DF2. Only bare C atoms and chains become graphite, so any other fragments can jam the face, and delay that by over 100 K. Near or below the simulated amounts of NH*, DFT's layers rebuild the face or react, so their saturation is unsure, and a real face may go on reacting.", "rev-vdW-DF2": 698.0, "r²SCAN+rVV10": 673.0, "optB88-vdW": 698.0, "RPBE": 673.0}, {"member": "Ir(211)", "note": "With shared crowding, 748 K. The cycles already deposit from 373 K in rev-vdW-DF2 (solid C), 398 K in r²SCAN+rVV10 (solid C), 373 K in optB88-vdW (solid C) and 398 K in RPBE (solid C), and only the favouring of that solid keeps this from counting. How much of it would form wasn't calculated. At 375 °C rev-vdW-DF2 favours solid C after IrCp(CO)2, by 1.42 eV an atom. The model keeps such atoms on top, for another dose to remove, so a real film may be less pure, or that solid. In the model all sites are alike, and each fragment and top has the best place that was found, so on this face every site can act as the step's edge, and the terraces have no paths of their own. As the precursor lands, a ligand already lets go of much of its hold on the metal, so its binding includes that, and its first barriers aren't those of the whole molecule. Whether a search finds such a form is partly chance, and can make similar precursors' binding differ by over 2 eV. The precursor's carbon has no sink in the model's main runs, so any that stays shuts the face, and limits the growth by assumption. A lack of deposition by the precursor alone, or a window's upper end, is therefore no sign that it's stable. In the other limit, if its carbon can also become graphite with no barrier, which may be too easy, the precursor alone first goes on depositing at 425 °C in rev-vdW-DF2. Only bare C atoms and chains become graphite, so any other fragments can jam the face, and delay that by over 100 K. Growth counts as self-limited at 600 to 650 °C in rev-vdW-DF2; 650 °C in r²SCAN+rVV10; 600 to 650 °C in optB88-vdW, but may not be saturated, since at up to 100 K less the deposit rises steeply with a longer dose. ", "rev-vdW-DF2": 623.0, "r²SCAN+rVV10": 673.0, "optB88-vdW": 598.0, "RPBE": 498.0}], "agreement": {"margin": 25.0, "all methods but RPBE": {"on_each_member's_sign": {"agree": 3, "disagree": 0}, "on_each_pair's_order": {"agree": 1, "disagree": 0, "too_close_to_tell": 2}}, "all methods": {"on_each_member's_sign": {"agree": 3, "disagree": 0}, "on_each_pair's_order": {"agree": 1, "disagree": 1, "too_close_to_tell": 1}}, "r²SCAN+rVV10 against rev-vdW-DF2": {"on_each_member's_sign": {"agree": 3, "disagree": 0}, "on_each_pair's_order": {"agree": 1, "disagree": 0, "too_close_to_tell": 2}, "mean_difference": 16.7, "mean_absolute_difference_as_percent_of_the_mean_size": 5.2, "mean_absolute_difference_in_changes_between_members_as_percent_of_their_mean_size": 75.0}, "optB88-vdW against rev-vdW-DF2": {"on_each_member's_sign": {"agree": 3, "disagree": 0}, "on_each_pair's_order": {"agree": 2, "disagree": 0, "too_close_to_tell": 1}, "mean_difference": 0.0, "mean_absolute_difference_as_percent_of_the_mean_size": 2.6, "mean_absolute_difference_in_changes_between_members_as_percent_of_their_mean_size": 50.0}, "RPBE against rev-vdW-DF2": {"on_each_member's_sign": {"agree": 3, "disagree": 0}, "on_each_pair's_order": {"agree": 2, "disagree": 0, "too_close_to_tell": 1}, "mean_difference": -41.7, "mean_absolute_difference_as_percent_of_the_mean_size": 9.1, "mean_absolute_difference_in_changes_between_members_as_percent_of_their_mean_size": 150.0}}}, {"quantity": "the lowest temperature at which the precursor by itself goes on depositing its metal, or a carbide, nitride, oxide or phosphide of it, in K", "methods_and_checks": ["Our own mean-field simulations of thermal ALD on one face of the film, every 25 °C from 50 to 650 °C, with rate constants from plane-wave DFT: rev-vdW-DF2's structures and vibrations, and each functional's single points. Doses are 10 Pa of the precursor for 2 s and 100 Pa of each co-reactant for 10 s. optB88-vdW is close kin to rev-vdW-DF2, and RPBE has no dispersion, which can give a molecule a false barrier to landing. The model has only the film's own surface and buries free carbon only where a quantity says so, so it can miss the decomposition that ends a real window. It assumes that by-products never return, so that an uphill cycle can run, that a dose of Si or B limits itself, and that just one layer of a compound film can react in a cycle, and mixes freely. It also assumes that H and a co-reactant's own species don't crowd the precursor's, though in DFT's layers they do. Many windows rest on that, so a note gives rev-vdW-DF2's value with shared crowding where it differs. Each cycle has its own list of steps, whose choice can change a carbon-bearing precursor's growth hundreds of times, and decide whether there is any. A full layer can jam, since a step's products need their whole size in it, which can give a false lack of growth. Growth can be very sensitive to those sizes: making one residue 7% smaller cut one cycle's a hundredfold, and giving fragments that differ only in H their own sizes, in place of one, moved some onsets by over 200 K, in several functionals alike. Growth counts as the film's where it's near its composition, the precursor doesn't go on depositing with its residues, and no one foreign solid stays favoured, with over one atom a nm² of its foreign elements on the face, through all the doses (in unlimited growth, the precursor's) of the last cycle, or of most of the last ones where they swing. One usually is after some dose, so a real film may be impure. Growth doesn't count as self-limited where a longer dose of the precursor, or of a co-reactant with Al or Zn, was found to raise the deposit steeply, to several layers. All four functionals put every checked deposition from a halide, a carbonyl or RuO4 too far uphill, by about half of its enthalpy's mean size, so a lack of growth, or etching, may be false even where they agree. This model missed our pass mark against published processes (70% of each outcome right, and temperatures within 50 K, better than guessing their median and 75% in order). So did an earlier version, whose cases guided its changes. It ran at its own doses, on flat faces, and is fitted to no case, but wasn't built blind to any. Growth counted, self-limited or not, at any temperature that the paper tried, unless one foreign solid stayed favoured. The figures are rev-vdW-DF2's. Its new cases are too few for a pass. Of 6 processes that grew the metal, it grew it in 3, but all of those are just old cases with one more dose. In 6 that grew an oxide or a nitride, it grew no metal, but nothing else either. For 7 precursors, its temperatures of decomposition were a mean 219 K from the published ones (42% of the absolute temperature; +162 K with its sign), or 120 K (23%; +40 K) if their carbon can become graphite, against 85 K for guessing their median. Many of the published ones are only upper bounds, and one is disputed. On the old cases, which are no test of the changes, it grew the metal in 19 of the 24 that did (RPBE in 4, and rev-vdW-DF2 in 2 if every adsorbate crowds every other), and wrongly in 3 of the 11 that didn't. It was off by 78 K (16%; +58 K) in 18 lowest reported temperatures of growth, against 47 K for guessing, and by 267 K (50%; +255 K) in 8 of decomposition, or 126 K (24%; +37 K) with graphite, against 86 K. Temperatures outside 50 to 650 °C count as those ends, and without graphite 9 of the 15 precursors didn't decompose below 650 °C. Most of the processes that grew the metal burn the ligands of Ru, Rh or Ir, and none confirms the model's growth from a chloride, or of a silicide or an aluminide. The model also missed our pass mark on published processes for Co, Cu, Ni, Pt, W and four nitrides, with no silicide or aluminide among them. They were listed beforehand, but the model was then changed after runs on closely related cycles, and a few weren't calculated. In rev-vdW-DF2 it grew the metal in 13 of 15 that did (7 if every adsorbate crowds every other, and 4 in RPBE), though two of those were only a Cu precursor's own decomposition. The count stayed at 13 until more of nitrogen's steps were added, which made it 14, but that came after these results had been seen, so the gain is no test. It grew the metal in just 2 of 12 more that had been set aside as poorer tests. It grew a conducting nitride in 2 of 10 that did, and only from 450 °C. Of 28 that gave an oxide, another nitride or nothing, it wrongly grew the conductor in 11 (4 with that crowding), and nothing in 14. With O₂ or O₃ as the only co-reactant, all 12 processes of Co, Cu, Ni and W really gave oxides, but it gave the metal in 7. It was off by a mean 122 K (23% of the absolute temperature; +89 K with its sign) in 11 lowest reported temperatures of growth, most of all on the nitrides, against 79 K for guessing their median. In 11 temperatures of decomposition, many only bounds and none on Cu or Ni, it was off by 264 K (51%; +264 K), or 135 K (26%; +84 K) with graphite, against 66 K. Those figures count as 650 °C the 2 that didn't grow below that, and the 7 that didn't decompose (1 with graphite)."], "members": [{"member": "Ir(100)", "note": "No temperature can be given in rev-vdW-DF2 and RPBE. With shared crowding, 798 K. As the precursor lands, a ligand already lets go of much of its hold on the metal, so its binding includes that, and its first barriers aren't those of the whole molecule. Whether a search finds such a form is partly chance, and can make similar precursors' binding differ by over 2 eV. The precursor's carbon has no sink in the model's main runs, so any that stays shuts the face, and limits the growth by assumption. A lack of deposition by the precursor alone, or a window's upper end, is therefore no sign that it's stable. In the other limit, if its carbon can also become graphite with no barrier, which may be too easy, the precursor alone first goes on depositing at 250 °C in rev-vdW-DF2. Only bare C atoms and chains become graphite, so any other fragments can jam the face, and delay that by over 100 K.", "r²SCAN+rVV10": 848.0, "optB88-vdW": 773.0}, {"member": "Ir(111)", "note": "No temperature can be given in rev-vdW-DF2, r²SCAN+rVV10, optB88-vdW and RPBE. As the precursor lands, a ligand already lets go of much of its hold on the metal, so its binding includes that, and its first barriers aren't those of the whole molecule. Whether a search finds such a form is partly chance, and can make similar precursors' binding differ by over 2 eV. The precursor's carbon has no sink in the model's main runs, so any that stays shuts the face, and limits the growth by assumption. A lack of deposition by the precursor alone, or a window's upper end, is therefore no sign that it's stable. In the other limit, if its carbon can also become graphite with no barrier, which may be too easy, the precursor alone first goes on depositing at 450 °C in rev-vdW-DF2. Only bare C atoms and chains become graphite, so any other fragments can jam the face, and delay that by over 100 K."}, {"member": "Ir(211)", "note": "No temperature can be given in rev-vdW-DF2, r²SCAN+rVV10 and RPBE. In the model all sites are alike, and each fragment and top has the best place that was found, so on this face every site can act as the step's edge, and the terraces have no paths of their own. As the precursor lands, a ligand already lets go of much of its hold on the metal, so its binding includes that, and its first barriers aren't those of the whole molecule. Whether a search finds such a form is partly chance, and can make similar precursors' binding differ by over 2 eV. The precursor's carbon has no sink in the model's main runs, so any that stays shuts the face, and limits the growth by assumption. A lack of deposition by the precursor alone, or a window's upper end, is therefore no sign that it's stable. In the other limit, if its carbon can also become graphite with no barrier, which may be too easy, the precursor alone first goes on depositing at 425 °C in rev-vdW-DF2. Only bare C atoms and chains become graphite, so any other fragments can jam the face, and delay that by over 100 K.", "optB88-vdW": 773.0}]}, {"quantity": "the lowest temperature at which one dose of the precursor by itself leaves a C atom a nm² in broken ligands, in K", "methods_and_checks": ["Our own mean-field simulations of thermal ALD on one face of the film, every 25 °C from 50 to 650 °C, with rate constants from plane-wave DFT: rev-vdW-DF2's structures and vibrations, and each functional's single points. Doses are 10 Pa of the precursor for 2 s and 100 Pa of each co-reactant for 10 s. optB88-vdW is close kin to rev-vdW-DF2, and RPBE has no dispersion, which can give a molecule a false barrier to landing. The model has only the film's own surface and buries free carbon only where a quantity says so, so it can miss the decomposition that ends a real window. It assumes that by-products never return, so that an uphill cycle can run, that a dose of Si or B limits itself, and that just one layer of a compound film can react in a cycle, and mixes freely. It also assumes that H and a co-reactant's own species don't crowd the precursor's, though in DFT's layers they do. Many windows rest on that, so a note gives rev-vdW-DF2's value with shared crowding where it differs. Each cycle has its own list of steps, whose choice can change a carbon-bearing precursor's growth hundreds of times, and decide whether there is any. A full layer can jam, since a step's products need their whole size in it, which can give a false lack of growth. Growth can be very sensitive to those sizes: making one residue 7% smaller cut one cycle's a hundredfold, and giving fragments that differ only in H their own sizes, in place of one, moved some onsets by over 200 K, in several functionals alike. Growth counts as the film's where it's near its composition, the precursor doesn't go on depositing with its residues, and no one foreign solid stays favoured, with over one atom a nm² of its foreign elements on the face, through all the doses (in unlimited growth, the precursor's) of the last cycle, or of most of the last ones where they swing. One usually is after some dose, so a real film may be impure. Growth doesn't count as self-limited where a longer dose of the precursor, or of a co-reactant with Al or Zn, was found to raise the deposit steeply, to several layers. All four functionals put every checked deposition from a halide, a carbonyl or RuO4 too far uphill, by about half of its enthalpy's mean size, so a lack of growth, or etching, may be false even where they agree. This model missed our pass mark against published processes (70% of each outcome right, and temperatures within 50 K, better than guessing their median and 75% in order). So did an earlier version, whose cases guided its changes. It ran at its own doses, on flat faces, and is fitted to no case, but wasn't built blind to any. Growth counted, self-limited or not, at any temperature that the paper tried, unless one foreign solid stayed favoured. The figures are rev-vdW-DF2's. Its new cases are too few for a pass. Of 6 processes that grew the metal, it grew it in 3, but all of those are just old cases with one more dose. In 6 that grew an oxide or a nitride, it grew no metal, but nothing else either. For 7 precursors, its temperatures of decomposition were a mean 219 K from the published ones (42% of the absolute temperature; +162 K with its sign), or 120 K (23%; +40 K) if their carbon can become graphite, against 85 K for guessing their median. Many of the published ones are only upper bounds, and one is disputed. On the old cases, which are no test of the changes, it grew the metal in 19 of the 24 that did (RPBE in 4, and rev-vdW-DF2 in 2 if every adsorbate crowds every other), and wrongly in 3 of the 11 that didn't. It was off by 78 K (16%; +58 K) in 18 lowest reported temperatures of growth, against 47 K for guessing, and by 267 K (50%; +255 K) in 8 of decomposition, or 126 K (24%; +37 K) with graphite, against 86 K. Temperatures outside 50 to 650 °C count as those ends, and without graphite 9 of the 15 precursors didn't decompose below 650 °C. Most of the processes that grew the metal burn the ligands of Ru, Rh or Ir, and none confirms the model's growth from a chloride, or of a silicide or an aluminide. The model also missed our pass mark on published processes for Co, Cu, Ni, Pt, W and four nitrides, with no silicide or aluminide among them. They were listed beforehand, but the model was then changed after runs on closely related cycles, and a few weren't calculated. In rev-vdW-DF2 it grew the metal in 13 of 15 that did (7 if every adsorbate crowds every other, and 4 in RPBE), though two of those were only a Cu precursor's own decomposition. The count stayed at 13 until more of nitrogen's steps were added, which made it 14, but that came after these results had been seen, so the gain is no test. It grew the metal in just 2 of 12 more that had been set aside as poorer tests. It grew a conducting nitride in 2 of 10 that did, and only from 450 °C. Of 28 that gave an oxide, another nitride or nothing, it wrongly grew the conductor in 11 (4 with that crowding), and nothing in 14. With O₂ or O₃ as the only co-reactant, all 12 processes of Co, Cu, Ni and W really gave oxides, but it gave the metal in 7. It was off by a mean 122 K (23% of the absolute temperature; +89 K with its sign) in 11 lowest reported temperatures of growth, most of all on the nitrides, against 79 K for guessing their median. In 11 temperatures of decomposition, many only bounds and none on Cu or Ni, it was off by 264 K (51%; +264 K), or 135 K (26%; +84 K) with graphite, against 66 K. Those figures count as 650 °C the 2 that didn't grow below that, and the 7 that didn't decompose (1 with graphite)."], "members": [{"member": "Ir(100)", "note": "Perhaps lower in rev-vdW-DF2, r²SCAN+rVV10 and optB88-vdW. As the precursor lands, a ligand already lets go of much of its hold on the metal, so its binding includes that, and its first barriers aren't those of the whole molecule. Whether a search finds such a form is partly chance, and can make similar precursors' binding differ by over 2 eV. The precursor's carbon has no sink in the model's main runs, so any that stays shuts the face, and limits the growth by assumption. A lack of deposition by the precursor alone, or a window's upper end, is therefore no sign that it's stable. In the other limit, if its carbon can also become graphite with no barrier, which may be too easy, the precursor alone first goes on depositing at 250 °C in rev-vdW-DF2. Only bare C atoms and chains become graphite, so any other fragments can jam the face, and delay that by over 100 K.", "rev-vdW-DF2": 323.0, "r²SCAN+rVV10": 323.0, "optB88-vdW": 323.0, "RPBE": 623.0}, {"member": "Ir(111)", "note": "Perhaps lower in rev-vdW-DF2, r²SCAN+rVV10 and optB88-vdW. With shared crowding, 373 K. As the precursor lands, a ligand already lets go of much of its hold on the metal, so its binding includes that, and its first barriers aren't those of the whole molecule. Whether a search finds such a form is partly chance, and can make similar precursors' binding differ by over 2 eV. The precursor's carbon has no sink in the model's main runs, so any that stays shuts the face, and limits the growth by assumption. A lack of deposition by the precursor alone, or a window's upper end, is therefore no sign that it's stable. In the other limit, if its carbon can also become graphite with no barrier, which may be too easy, the precursor alone first goes on depositing at 450 °C in rev-vdW-DF2. Only bare C atoms and chains become graphite, so any other fragments can jam the face, and delay that by over 100 K.", "rev-vdW-DF2": 323.0, "r²SCAN+rVV10": 323.0, "optB88-vdW": 323.0, "RPBE": 598.0}, {"member": "Ir(211)", "note": "Perhaps lower in rev-vdW-DF2, r²SCAN+rVV10, optB88-vdW and RPBE. In the model all sites are alike, and each fragment and top has the best place that was found, so on this face every site can act as the step's edge, and the terraces have no paths of their own. As the precursor lands, a ligand already lets go of much of its hold on the metal, so its binding includes that, and its first barriers aren't those of the whole molecule. Whether a search finds such a form is partly chance, and can make similar precursors' binding differ by over 2 eV. The precursor's carbon has no sink in the model's main runs, so any that stays shuts the face, and limits the growth by assumption. A lack of deposition by the precursor alone, or a window's upper end, is therefore no sign that it's stable. In the other limit, if its carbon can also become graphite with no barrier, which may be too easy, the precursor alone first goes on depositing at 425 °C in rev-vdW-DF2. Only bare C atoms and chains become graphite, so any other fragments can jam the face, and delay that by over 100 K.", "rev-vdW-DF2": 323.0, "r²SCAN+rVV10": 323.0, "optB88-vdW": 323.0, "RPBE": 323.0}], "agreement": {"margin": 25.0, "all methods but RPBE": {"on_each_member's_sign": {"agree": 3, "disagree": 0}, "on_each_pair's_order": {"agree": 0, "disagree": 0, "too_close_to_tell": 3}}, "all methods": {"on_each_member's_sign": {"agree": 3, "disagree": 0}, "on_each_pair's_order": {"agree": 0, "disagree": 0, "too_close_to_tell": 3}}, "r²SCAN+rVV10 against rev-vdW-DF2": {"on_each_member's_sign": {"agree": 3, "disagree": 0}, "on_each_pair's_order": {"agree": 0, "disagree": 0, "too_close_to_tell": 3}, "mean_difference": 0.0, "mean_absolute_difference_as_percent_of_the_mean_size": 0.0, "mean_absolute_difference_in_changes_between_members_as_percent_of_their_mean_size": null}, "optB88-vdW against rev-vdW-DF2": {"on_each_member's_sign": {"agree": 3, "disagree": 0}, "on_each_pair's_order": {"agree": 0, "disagree": 0, "too_close_to_tell": 3}, "mean_difference": 0.0, "mean_absolute_difference_as_percent_of_the_mean_size": 0.0, "mean_absolute_difference_in_changes_between_members_as_percent_of_their_mean_size": null}, "RPBE against rev-vdW-DF2": {"on_each_member's_sign": {"agree": 3, "disagree": 0}, "on_each_pair's_order": {"agree": 0, "disagree": 0, "too_close_to_tell": 3}, "mean_difference": 192.0, "mean_absolute_difference_as_percent_of_the_mean_size": 59.3, "mean_absolute_difference_in_changes_between_members_as_percent_of_their_mean_size": null}}}, {"quantity": "the lowest temperature at which the precursor by itself goes on depositing if its carbon can also become graphite with no barrier, in K", "methods_and_checks": ["Our own mean-field simulations of thermal ALD on one face of the film, every 25 °C from 50 to 650 °C, with rate constants from plane-wave DFT: rev-vdW-DF2's structures and vibrations, and each functional's single points. Doses are 10 Pa of the precursor for 2 s and 100 Pa of each co-reactant for 10 s. optB88-vdW is close kin to rev-vdW-DF2, and RPBE has no dispersion, which can give a molecule a false barrier to landing. The model has only the film's own surface and buries free carbon only where a quantity says so, so it can miss the decomposition that ends a real window. It assumes that by-products never return, so that an uphill cycle can run, that a dose of Si or B limits itself, and that just one layer of a compound film can react in a cycle, and mixes freely. It also assumes that H and a co-reactant's own species don't crowd the precursor's, though in DFT's layers they do. Many windows rest on that, so a note gives rev-vdW-DF2's value with shared crowding where it differs. Each cycle has its own list of steps, whose choice can change a carbon-bearing precursor's growth hundreds of times, and decide whether there is any. A full layer can jam, since a step's products need their whole size in it, which can give a false lack of growth. Growth can be very sensitive to those sizes: making one residue 7% smaller cut one cycle's a hundredfold, and giving fragments that differ only in H their own sizes, in place of one, moved some onsets by over 200 K, in several functionals alike. Growth counts as the film's where it's near its composition, the precursor doesn't go on depositing with its residues, and no one foreign solid stays favoured, with over one atom a nm² of its foreign elements on the face, through all the doses (in unlimited growth, the precursor's) of the last cycle, or of most of the last ones where they swing. One usually is after some dose, so a real film may be impure. Growth doesn't count as self-limited where a longer dose of the precursor, or of a co-reactant with Al or Zn, was found to raise the deposit steeply, to several layers. All four functionals put every checked deposition from a halide, a carbonyl or RuO4 too far uphill, by about half of its enthalpy's mean size, so a lack of growth, or etching, may be false even where they agree. This model missed our pass mark against published processes (70% of each outcome right, and temperatures within 50 K, better than guessing their median and 75% in order). So did an earlier version, whose cases guided its changes. It ran at its own doses, on flat faces, and is fitted to no case, but wasn't built blind to any. Growth counted, self-limited or not, at any temperature that the paper tried, unless one foreign solid stayed favoured. The figures are rev-vdW-DF2's. Its new cases are too few for a pass. Of 6 processes that grew the metal, it grew it in 3, but all of those are just old cases with one more dose. In 6 that grew an oxide or a nitride, it grew no metal, but nothing else either. For 7 precursors, its temperatures of decomposition were a mean 219 K from the published ones (42% of the absolute temperature; +162 K with its sign), or 120 K (23%; +40 K) if their carbon can become graphite, against 85 K for guessing their median. Many of the published ones are only upper bounds, and one is disputed. On the old cases, which are no test of the changes, it grew the metal in 19 of the 24 that did (RPBE in 4, and rev-vdW-DF2 in 2 if every adsorbate crowds every other), and wrongly in 3 of the 11 that didn't. It was off by 78 K (16%; +58 K) in 18 lowest reported temperatures of growth, against 47 K for guessing, and by 267 K (50%; +255 K) in 8 of decomposition, or 126 K (24%; +37 K) with graphite, against 86 K. Temperatures outside 50 to 650 °C count as those ends, and without graphite 9 of the 15 precursors didn't decompose below 650 °C. Most of the processes that grew the metal burn the ligands of Ru, Rh or Ir, and none confirms the model's growth from a chloride, or of a silicide or an aluminide. The model also missed our pass mark on published processes for Co, Cu, Ni, Pt, W and four nitrides, with no silicide or aluminide among them. They were listed beforehand, but the model was then changed after runs on closely related cycles, and a few weren't calculated. In rev-vdW-DF2 it grew the metal in 13 of 15 that did (7 if every adsorbate crowds every other, and 4 in RPBE), though two of those were only a Cu precursor's own decomposition. The count stayed at 13 until more of nitrogen's steps were added, which made it 14, but that came after these results had been seen, so the gain is no test. It grew the metal in just 2 of 12 more that had been set aside as poorer tests. It grew a conducting nitride in 2 of 10 that did, and only from 450 °C. Of 28 that gave an oxide, another nitride or nothing, it wrongly grew the conductor in 11 (4 with that crowding), and nothing in 14. With O₂ or O₃ as the only co-reactant, all 12 processes of Co, Cu, Ni and W really gave oxides, but it gave the metal in 7. It was off by a mean 122 K (23% of the absolute temperature; +89 K with its sign) in 11 lowest reported temperatures of growth, most of all on the nitrides, against 79 K for guessing their median. In 11 temperatures of decomposition, many only bounds and none on Cu or Ni, it was off by 264 K (51%; +264 K), or 135 K (26%; +84 K) with graphite, against 66 K. Those figures count as 650 °C the 2 that didn't grow below that, and the 7 that didn't decompose (1 with graphite)."], "members": [{"member": "Ir(100)", "note": "With shared crowding, 573 K. As the precursor lands, a ligand already lets go of much of its hold on the metal, so its binding includes that, and its first barriers aren't those of the whole molecule. Whether a search finds such a form is partly chance, and can make similar precursors' binding differ by over 2 eV. The precursor's carbon has no sink in the model's main runs, so any that stays shuts the face, and limits the growth by assumption. A lack of deposition by the precursor alone, or a window's upper end, is therefore no sign that it's stable. In the other limit, if its carbon can also become graphite with no barrier, which may be too easy, the precursor alone first goes on depositing at 250 °C in rev-vdW-DF2. Only bare C atoms and chains become graphite, so any other fragments can jam the face, and delay that by over 100 K.", "rev-vdW-DF2": 523.0, "r²SCAN+rVV10": 523.0, "optB88-vdW": 623.0, "RPBE": 598.0}, {"member": "Ir(111)", "note": "As the precursor lands, a ligand already lets go of much of its hold on the metal, so its binding includes that, and its first barriers aren't those of the whole molecule. Whether a search finds such a form is partly chance, and can make similar precursors' binding differ by over 2 eV. The precursor's carbon has no sink in the model's main runs, so any that stays shuts the face, and limits the growth by assumption. A lack of deposition by the precursor alone, or a window's upper end, is therefore no sign that it's stable. In the other limit, if its carbon can also become graphite with no barrier, which may be too easy, the precursor alone first goes on depositing at 450 °C in rev-vdW-DF2. Only bare C atoms and chains become graphite, so any other fragments can jam the face, and delay that by over 100 K.", "rev-vdW-DF2": 723.0, "r²SCAN+rVV10": 748.0, "optB88-vdW": 723.0, "RPBE": 673.0}, {"member": "Ir(211)", "note": "In the model all sites are alike, and each fragment and top has the best place that was found, so on this face every site can act as the step's edge, and the terraces have no paths of their own. As the precursor lands, a ligand already lets go of much of its hold on the metal, so its binding includes that, and its first barriers aren't those of the whole molecule. Whether a search finds such a form is partly chance, and can make similar precursors' binding differ by over 2 eV. The precursor's carbon has no sink in the model's main runs, so any that stays shuts the face, and limits the growth by assumption. A lack of deposition by the precursor alone, or a window's upper end, is therefore no sign that it's stable. In the other limit, if its carbon can also become graphite with no barrier, which may be too easy, the precursor alone first goes on depositing at 425 °C in rev-vdW-DF2. Only bare C atoms and chains become graphite, so any other fragments can jam the face, and delay that by over 100 K.", "rev-vdW-DF2": 698.0, "r²SCAN+rVV10": 698.0, "optB88-vdW": 698.0, "RPBE": 648.0}], "agreement": {"margin": 25.0, "all methods but RPBE": {"on_each_member's_sign": {"agree": 3, "disagree": 0}, "on_each_pair's_order": {"agree": 2, "disagree": 0, "too_close_to_tell": 1}}, "all methods": {"on_each_member's_sign": {"agree": 3, "disagree": 0}, "on_each_pair's_order": {"agree": 2, "disagree": 0, "too_close_to_tell": 1}}, "r²SCAN+rVV10 against rev-vdW-DF2": {"on_each_member's_sign": {"agree": 3, "disagree": 0}, "on_each_pair's_order": {"agree": 2, "disagree": 0, "too_close_to_tell": 1}, "mean_difference": 8.33, "mean_absolute_difference_as_percent_of_the_mean_size": 1.3, "mean_absolute_difference_in_changes_between_members_as_percent_of_their_mean_size": 12.5}, "optB88-vdW against rev-vdW-DF2": {"on_each_member's_sign": {"agree": 3, "disagree": 0}, "on_each_pair's_order": {"agree": 2, "disagree": 0, "too_close_to_tell": 1}, "mean_difference": 33.3, "mean_absolute_difference_as_percent_of_the_mean_size": 5.1, "mean_absolute_difference_in_changes_between_members_as_percent_of_their_mean_size": 50.0}, "RPBE against rev-vdW-DF2": {"on_each_member's_sign": {"agree": 3, "disagree": 0}, "on_each_pair's_order": {"agree": 2, "disagree": 0, "too_close_to_tell": 1}, "mean_difference": -8.33, "mean_absolute_difference_as_percent_of_the_mean_size": 9.0, "mean_absolute_difference_in_changes_between_members_as_percent_of_their_mean_size": 62.5}}}, {"quantity": "the width of the film's window of self-limited growth up to 400 °C, in K (25 for each temperature in it)", "methods_and_checks": ["Our own mean-field simulations of thermal ALD on one face of the film, every 25 °C from 50 to 650 °C, with rate constants from plane-wave DFT: rev-vdW-DF2's structures and vibrations, and each functional's single points. Doses are 10 Pa of the precursor for 2 s and 100 Pa of each co-reactant for 10 s. optB88-vdW is close kin to rev-vdW-DF2, and RPBE has no dispersion, which can give a molecule a false barrier to landing. The model has only the film's own surface and buries free carbon only where a quantity says so, so it can miss the decomposition that ends a real window. It assumes that by-products never return, so that an uphill cycle can run, that a dose of Si or B limits itself, and that just one layer of a compound film can react in a cycle, and mixes freely. It also assumes that H and a co-reactant's own species don't crowd the precursor's, though in DFT's layers they do. Many windows rest on that, so a note gives rev-vdW-DF2's value with shared crowding where it differs. Each cycle has its own list of steps, whose choice can change a carbon-bearing precursor's growth hundreds of times, and decide whether there is any. A full layer can jam, since a step's products need their whole size in it, which can give a false lack of growth. Growth can be very sensitive to those sizes: making one residue 7% smaller cut one cycle's a hundredfold, and giving fragments that differ only in H their own sizes, in place of one, moved some onsets by over 200 K, in several functionals alike. Growth counts as the film's where it's near its composition, the precursor doesn't go on depositing with its residues, and no one foreign solid stays favoured, with over one atom a nm² of its foreign elements on the face, through all the doses (in unlimited growth, the precursor's) of the last cycle, or of most of the last ones where they swing. One usually is after some dose, so a real film may be impure. Growth doesn't count as self-limited where a longer dose of the precursor, or of a co-reactant with Al or Zn, was found to raise the deposit steeply, to several layers. All four functionals put every checked deposition from a halide, a carbonyl or RuO4 too far uphill, by about half of its enthalpy's mean size, so a lack of growth, or etching, may be false even where they agree. This model missed our pass mark against published processes (70% of each outcome right, and temperatures within 50 K, better than guessing their median and 75% in order). So did an earlier version, whose cases guided its changes. It ran at its own doses, on flat faces, and is fitted to no case, but wasn't built blind to any. Growth counted, self-limited or not, at any temperature that the paper tried, unless one foreign solid stayed favoured. The figures are rev-vdW-DF2's. Its new cases are too few for a pass. Of 6 processes that grew the metal, it grew it in 3, but all of those are just old cases with one more dose. In 6 that grew an oxide or a nitride, it grew no metal, but nothing else either. For 7 precursors, its temperatures of decomposition were a mean 219 K from the published ones (42% of the absolute temperature; +162 K with its sign), or 120 K (23%; +40 K) if their carbon can become graphite, against 85 K for guessing their median. Many of the published ones are only upper bounds, and one is disputed. On the old cases, which are no test of the changes, it grew the metal in 19 of the 24 that did (RPBE in 4, and rev-vdW-DF2 in 2 if every adsorbate crowds every other), and wrongly in 3 of the 11 that didn't. It was off by 78 K (16%; +58 K) in 18 lowest reported temperatures of growth, against 47 K for guessing, and by 267 K (50%; +255 K) in 8 of decomposition, or 126 K (24%; +37 K) with graphite, against 86 K. Temperatures outside 50 to 650 °C count as those ends, and without graphite 9 of the 15 precursors didn't decompose below 650 °C. Most of the processes that grew the metal burn the ligands of Ru, Rh or Ir, and none confirms the model's growth from a chloride, or of a silicide or an aluminide. The model also missed our pass mark on published processes for Co, Cu, Ni, Pt, W and four nitrides, with no silicide or aluminide among them. They were listed beforehand, but the model was then changed after runs on closely related cycles, and a few weren't calculated. In rev-vdW-DF2 it grew the metal in 13 of 15 that did (7 if every adsorbate crowds every other, and 4 in RPBE), though two of those were only a Cu precursor's own decomposition. The count stayed at 13 until more of nitrogen's steps were added, which made it 14, but that came after these results had been seen, so the gain is no test. It grew the metal in just 2 of 12 more that had been set aside as poorer tests. It grew a conducting nitride in 2 of 10 that did, and only from 450 °C. Of 28 that gave an oxide, another nitride or nothing, it wrongly grew the conductor in 11 (4 with that crowding), and nothing in 14. With O₂ or O₃ as the only co-reactant, all 12 processes of Co, Cu, Ni and W really gave oxides, but it gave the metal in 7. It was off by a mean 122 K (23% of the absolute temperature; +89 K with its sign) in 11 lowest reported temperatures of growth, most of all on the nitrides, against 79 K for guessing their median. In 11 temperatures of decomposition, many only bounds and none on Cu or Ni, it was off by 264 K (51%; +264 K), or 135 K (26%; +84 K) with graphite, against 66 K. Those figures count as 650 °C the 2 that didn't grow below that, and the 7 that didn't decompose (1 with graphite)."], "members": [{"member": "Ir(100)", "note": "With shared crowding, 0 K. The precursor's own deposition leaves 0 K of rev-vdW-DF2's window if its carbon can also become graphite with no barrier. At 375 °C rev-vdW-DF2 favours solid C after IrCp(CO)2, by 1.33 eV an atom. The model keeps such atoms on top, for another dose to remove, so a real film may be less pure, or that solid. As the precursor lands, a ligand already lets go of much of its hold on the metal, so its binding includes that, and its first barriers aren't those of the whole molecule. Whether a search finds such a form is partly chance, and can make similar precursors' binding differ by over 2 eV. The precursor's carbon has no sink in the model's main runs, so any that stays shuts the face, and limits the growth by assumption. A lack of deposition by the precursor alone, or a window's upper end, is therefore no sign that it's stable. In the other limit, if its carbon can also become graphite with no barrier, which may be too easy, the precursor alone first goes on depositing at 250 °C in rev-vdW-DF2. Only bare C atoms and chains become graphite, so any other fragments can jam the face, and delay that by over 100 K. ", "rev-vdW-DF2": 100.0, "r²SCAN+rVV10": 75.0, "optB88-vdW": 75.0, "RPBE": 75.0}, {"member": "Ir(111)", "note": "As the precursor lands, a ligand already lets go of much of its hold on the metal, so its binding includes that, and its first barriers aren't those of the whole molecule. Whether a search finds such a form is partly chance, and can make similar precursors' binding differ by over 2 eV. The precursor's carbon has no sink in the model's main runs, so any that stays shuts the face, and limits the growth by assumption. A lack of deposition by the precursor alone, or a window's upper end, is therefore no sign that it's stable. In the other limit, if its carbon can also become graphite with no barrier, which may be too easy, the precursor alone first goes on depositing at 450 °C in rev-vdW-DF2. Only bare C atoms and chains become graphite, so any other fragments can jam the face, and delay that by over 100 K. Near or below the simulated amounts of NH*, DFT's layers rebuild the face or react, so their saturation is unsure, and a real face may go on reacting.", "rev-vdW-DF2": 0.0, "r²SCAN+rVV10": 25.0, "optB88-vdW": 0.0, "RPBE": 25.0}, {"member": "Ir(211)", "note": "With shared crowding, 0 K. At 375 °C rev-vdW-DF2 favours solid C after IrCp(CO)2, by 1.42 eV an atom. The model keeps such atoms on top, for another dose to remove, so a real film may be less pure, or that solid. In the model all sites are alike, and each fragment and top has the best place that was found, so on this face every site can act as the step's edge, and the terraces have no paths of their own. As the precursor lands, a ligand already lets go of much of its hold on the metal, so its binding includes that, and its first barriers aren't those of the whole molecule. Whether a search finds such a form is partly chance, and can make similar precursors' binding differ by over 2 eV. The precursor's carbon has no sink in the model's main runs, so any that stays shuts the face, and limits the growth by assumption. A lack of deposition by the precursor alone, or a window's upper end, is therefore no sign that it's stable. In the other limit, if its carbon can also become graphite with no barrier, which may be too easy, the precursor alone first goes on depositing at 425 °C in rev-vdW-DF2. Only bare C atoms and chains become graphite, so any other fragments can jam the face, and delay that by over 100 K. Growth counts as self-limited at 600 to 650 °C in rev-vdW-DF2; 650 °C in r²SCAN+rVV10; 600 to 650 °C in optB88-vdW, but may not be saturated, since at up to 100 K less the deposit rises steeply with a longer dose. ", "rev-vdW-DF2": 75.0, "r²SCAN+rVV10": 25.0, "optB88-vdW": 100.0, "RPBE": 200.0}], "agreement": {"margin": 25.0, "all methods but RPBE": {"on_each_member's_sign": {"agree": 1, "disagree": 0, "too_close_to_tell": 2}, "on_each_pair's_order": {"agree": 1, "disagree": 0, "too_close_to_tell": 2}}, "all methods": {"on_each_member's_sign": {"agree": 1, "disagree": 0, "too_close_to_tell": 2}, "on_each_pair's_order": {"agree": 1, "disagree": 1, "too_close_to_tell": 1}}, "r²SCAN+rVV10 against rev-vdW-DF2": {"on_each_member's_sign": {"agree": 1, "disagree": 0, "too_close_to_tell": 2}, "on_each_pair's_order": {"agree": 1, "disagree": 0, "too_close_to_tell": 2}, "mean_difference": -16.7, "mean_absolute_difference_as_percent_of_the_mean_size": 57.1, "mean_absolute_difference_in_changes_between_members_as_percent_of_their_mean_size": 75.0}, "optB88-vdW against rev-vdW-DF2": {"on_each_member's_sign": {"agree": 2, "disagree": 0, "too_close_to_tell": 1}, "on_each_pair's_order": {"agree": 2, "disagree": 0, "too_close_to_tell": 1}, "mean_difference": 0.0, "mean_absolute_difference_as_percent_of_the_mean_size": 28.6, "mean_absolute_difference_in_changes_between_members_as_percent_of_their_mean_size": 50.0}, "RPBE against rev-vdW-DF2": {"on_each_member's_sign": {"agree": 2, "disagree": 0, "too_close_to_tell": 1}, "on_each_pair's_order": {"agree": 2, "disagree": 0, "too_close_to_tell": 1}, "mean_difference": 41.7, "mean_absolute_difference_as_percent_of_the_mean_size": 100.0, "mean_absolute_difference_in_changes_between_members_as_percent_of_their_mean_size": 150.0}}}]}